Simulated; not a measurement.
{"reaction": "Al(CH3)3 + O → Al(CH2)(CH3)2 + OH", "what": "Abstraction in the gas: O takes H from C.", "about": "One reaction of two uncharged molecules in the gas. The first is a precursor for atomic layer or chemical vapour deposition, a fragment of one or the product of its earlier exchanges, and the other a co-reactant, etchant, by-product or radical that it may meet. Such reactions run where doses overlap, and are only analogues of those on a surface. The reaction was listed by rule, so the same pair may react faster in another way, and its molecules may never have been made. Each is taken as a monomer, though some, such as BH3 and many of Al's, dimerise. Formulas show which atoms are joined, and no multiple bonds.", "method": {"program": "PySCF 2.15.1, in Gaussian basis sets with density fitting. Elements beyond Kr have scalar-relativistic core potentials, and lighter ones no relativity.", "search": "The learned potential OrbMol-v2 searched each molecule's shapes, conformers and spins. It sought the path from random guesses with the bonds half made, and by drawing the free molecules together, and followed each saddle down on both sides. Isomers of one complex are taken to interconvert freely.", "structures": "The lowest few forms of each molecule and the lowest path's saddles were relaxed in ωB97X-D3(BJ), in def2-TZVP with def2-SVP on C and H. So were that path's intermediates, and the reactants' complex and the deepest one where the potential binds them by over 34 kJ/mol, in one whole spin. That functional also gave the harmonic vibrations (by finite differences), the dipoles, the Mayer bond orders and the Hirshfeld charges, whose free atoms are spherical, spin-restricted Hartree–Fock ones.", "energies": "Single points on those structures in def2-TZVPD, with no counterpoise correction. ωB97M-V is the main method, and each molecule has the spin that is lowest in it. Open shells are unrestricted, and so is a singlet saddle, pair's complex or molecule with a partly filled d shell, where ωB97X-D3(BJ) finds that lower. Those states were tested for stability only in that functional, from which the others start. The d⁰ molecules of Cr, Ru and Os were tested too, unless a doubt says otherwise, but are taken as open shells only where all four functionals prefer that by 8 kJ/mol or more, since exact exchange favours it. Other singlet molecules are restricted and untested. r²SCAN has no exact exchange, and usually puts barriers too low. Spin–orbit coupling is left out, but for the levels of free O, OH and halogen atoms, which are from separate first-order PBE0 runs in our DFT code.", "CCSD(T)": "On restricted Hartree–Fock orbitals with a frozen core, in def2-TZVPP, plus MP2's change on going to def2-QZVPP. It isn't extrapolated to a complete basis. Transition metals' outer s and p shells, and the d shells of Ga to Br and In to I, are correlated in these valence bases with no counterpoise correction, which overbinds their saddles and complexes (by up to 26 kJ/mol, or 39%, in a few tests in MP2).", "thermal_terms": "Ideal gases at 1 bar, of rigid rotors with unscaled harmonic vibrations, each in one conformer. The entropy of modes under about 100 cm⁻¹ is damped by Grimme's formula. All the methods share these terms.", "rates": "Transition-state theory from the free reactants over each saddle, with Eckart's tunnelling. That is in series with their meeting, as hard spheres 5 Å across, and with the products' parting, by detailed balance with such a meeting (or for a single product, with its falling apart at kT/h). They're forward rates, in the limit of high pressure, with any complex in a steady state. An error of 10 kJ/mol changes one eightfold at 300 °C. The shared entropies' error can be tenfold too, and isn't in the spread."}, "known_errors": ["Against measurements on small molecules, ωB97M-V missed three of our five marks. Its reaction enthalpies are off by 7 kJ/mol on average (8%) in 27 cases with no transition metal, which passed, and by 20 (24%) in 14 with one, which missed. Its 16 rates of abstraction are off threefold on average, which passed. Its 12 other rates are off twentyfold, and their changes between like cases by 106%, which missed. The worst are its only two of transition metals: Ti(NMe2)4 with NH3 is ten million times too slow, for no known reason, and Fe(CO)4 with H2, which changes spin, 20,000 times too fast. Its 20 activation energies are off by 7 kJ/mol (42%), which missed. In that order CCSD(T), which lacks that Ti case, is off by 6%, 16%, elevenfold, eightfold and 21%. Four more cases have no calculated rate. Nearly all the rates are of silanes and germanes, and none is of Mo, W, Ru, Rh or Ir, nor of an exchange between centres, a silylation, an addition to an oxo or a transfer of O.", "In 47 random cases with a rate, most of them small, a separate search from other random starts gave one over ten times higher in 1 (2%), by 300,000 times, and over ten times lower in 2.", "DFT refines only the potential's lowest saddle for a stage, unless that fails. "], "molecules": {"Al(CH3)3": {"spin": "singlet", "reacting_bonds": ["C–H 1.10 Å, order 0.94"], "dipole_D": 0.01, "symmetry_number": 6}, "O": {"spin": "triplet", "dipole_D": 0.0, "symmetry_number": 1}, "Al(CH2)(CH3)2": {"spin": "doublet", "charges_e": ["Al +0.56"], "dipole_D": 0.17, "symmetry_number": 2}, "OH": {"spin": "doublet", "reacting_bonds": ["O–H 0.98 Å, order 0.99"], "charges_e": ["O -0.17"], "dipole_D": 1.75, "symmetry_number": 1}}, "reaction_enthalpy_at_298_K_kJ_mol": {"ωB97M-V": -19.1, "PW6B95-D3(BJ)": -17.0, "PBE0-D3(BJ)": -23.6, "r²SCAN-D4": -40.8, "CCSD(T)": -17.0, "range": "23.8 kJ/mol, 101% of their mean size", "signs": "agree"}, "of_which_zero_point_kJ_mol": -10.3, "reaction_entropy_at_298_K_J_mol_K": 31.1, "ωB97M-V_reaction_free_energy_at_1_bar_kJ_mol": {"100 °C": -31.1, "200 °C": -34.9, "300 °C": -38.9, "400 °C": -42.9}, "paths": [{"whole_spin": "triplet", "tries": 264, "path": "The lowest found. A lower one may exist.", "stages": [{"saddle_between": "the reactants' complex and the products' complex, by descents in DFT", "imaginary_mode_cm-1": "1562i", "enthalpy_over_the_free_reactants_at_298_K_kJ_mol": {"ωB97M-V": -106.8, "PW6B95-D3(BJ)": -113.6, "PBE0-D3(BJ)": -120.3, "r²SCAN-D4": -155.0, "CCSD(T)": -102.4, "range": "52.6 kJ/mol, 44% of their mean size", "signs": "agree"}, "of_which_zero_point_kJ_mol": -14.0, "entropy_at_298_K_J_mol_K": -111.5, "parting": ["C–H 1.30 Å, order 0.52"], "forming": ["O–H 1.21 Å, order 0.43"], "other_bonds_between_the_two": ["Al–O 1.78 Å, order 0.97", "C–O 2.38 Å, order 0.13"], "charge_on_the_first_reactants_atoms_e": 0.34, "spin_on_them": 1.4, "structure_Å": "Al 0.00 0.00 0.00; C 1.67 0.99 0.19; H 2.20 1.11 -0.77; H 1.47 2.00 0.58; H 2.35 0.51 0.91; C 0.58 -1.91 -1.50; H 0.16 -2.85 -1.14; H 1.61 -1.82 -1.85; H -0.26 -1.01 -1.91; C -0.97 -0.73 1.53; H -0.30 -1.02 2.35; H -1.66 0.03 1.93; H -1.58 -1.60 1.26; O -0.82 0.01 -1.58"}], "lowest_complexes_found": [{"what": "the products' complex", "enthalpy_over_the_free_reactants_at_298_K_kJ_mol": {"ωB97M-V": -228.0, "PW6B95-D3(BJ)": -228.5, "PBE0-D3(BJ)": -231.8, "r²SCAN-D4": -267.6, "range": "39.6 kJ/mol, 17% of their mean size", "signs": "agree"}, "entropy_at_298_K_J_mol_K": -87.9, "parting": ["C–H 3.27 Å, order 0.00"], "forming": ["O–H 0.96 Å, order 0.94"], "other_bonds_between_the_two": ["Al–O 1.72 Å, order 1.16"], "charge_on_the_first_reactants_atoms_e": 0.42, "spin_on_them": 1.96}, {"what": "the reactants' complex", "enthalpy_over_the_free_reactants_at_298_K_kJ_mol": {"ωB97M-V": -156.7, "PW6B95-D3(BJ)": -164.2, "PBE0-D3(BJ)": -163.0, "r²SCAN-D4": -196.1, "range": "39.4 kJ/mol, 23% of their mean size", "signs": "agree"}, "entropy_at_298_K_J_mol_K": -99.6, "parting": ["C–H 1.09 Å, order 0.95"], "forming": ["O–H 3.10 Å, order 0.00"], "other_bonds_between_the_two": ["Al–O 1.76 Å, order 1.08"], "charge_on_the_first_reactants_atoms_e": 0.3, "spin_on_them": 1.04}]}], "rates": {"°C": [100, 200, 300, 400], "log10_rate_constant_cm3_per_molecule_and_s": {"ωB97M-V": [-9.2, -9.2, -9.1, -9.1], "PW6B95-D3(BJ)": [-9.2, -9.2, -9.1, -9.1], "PBE0-D3(BJ)": [-9.2, -9.2, -9.1, -9.1], "r²SCAN-D4": [-9.2, -9.2, -9.1, -9.1], "CCSD(T)": [-9.2, -9.2, -9.1, -9.1], "range": [0.0, 0.0, 0.0, 0.0]}, "ωB97M-V_log10_chance_per_collision": [0.0, 0.0, 0.0, 0.0], "ωB97M-V_limited_at_300_°C_by": "the reactants' meeting, so this is only a ceiling, and the need to line up can make the real rate far lower", "ωB97M-V_tunnelling_factor_at_the_highest_saddle": [1.0, 1.0, 1.0, 1.0]}, "doubts": ["Some of these results are doubtful; see the notes after them."], "notes_on_the_results": {"doubts": ["Its highest saddle lies below the free reactants in electronic energy, where transition-state theory overstates the rate. No barrier was sought on the way into the complex before it.", "At 100 °C and 1 bar a complex's free energy in ωB97M-V is 164 kJ/mol under both the free reactants' and the products'. So once collisions have cooled it the pair can be held there, and the products may come far more slowly than this rate, which counts only free reactants."]}, "run_times": ["search over shapes, conformers and spins, with the learned potential OrbMol-v2, 3 runs (2 to 13 atoms): 9 to 34 s each on 4 vCPUs (AMD EPYC, Intel Xeon).", "ωB97X-D3(BJ) relaxations and vibrations, and single points in four functionals, in PySCF, 4 runs (1 to 13 atoms): 5 to 320 s each on 4 vCPUs (AMD EPYC).", "search for a reaction's path, with the learned potential OrbMol-v2, 2 runs (14 atoms): 328 to 735 s each on 16 vCPUs (AMD EPYC).", "ωB97X-D3(BJ) saddle search and vibrations, and single points in four functionals, in PySCF (14 atoms): 1,269 s on 8 vCPUs (Intel Xeon).", "ωB97X-D3(BJ) relaxation of a complex, its vibrations, and single points in four functionals, in PySCF, 2 runs (14 atoms): 321 to 659 s each on 8 vCPUs (AMD EPYC).", "CCSD(T) in a triple-zeta basis, and MP2 in that and a quadruple-zeta one, in PySCF (14 atoms): 3,131 s on 16 vCPUs (AMD EPYC).", "CCSD(T) in a triple-zeta basis, and MP2 in that and a quadruple-zeta one, in PySCF, 2 runs (12 to 13 atoms): 398 to 1,495 s each on 8 vCPUs (AMD EPYC).", "CCSD(T) in a triple-zeta basis, and MP2 in that and a quadruple-zeta one, in PySCF, 2 runs (1 to 2 atoms): 5 s each on 4 vCPUs (AMD EPYC)."]}